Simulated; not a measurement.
{"formula": "BaRuOF4", "space_group": "Pbcm", "property": "magnetic ground state among collinear orders", "method": {"name": "r²SCAN", "program": "dft", "known_error": "On insulators without a U in our tests, it told rightly whether a magnet has a net moment or is an antiferromagnet in 124 of 135, missed measured ordered moments by 0.4 μB on average, and gave an order to 9 of 22 that really have none. Its competing phases and elements may have used any of our builds. Put on one zero, their energies agreed within 0.13 meV per atom in nine of ten, but about one magnetic run in fifty ended in another state."}, "notes": ["The moments are spins alone, and a site's is that within a sphere whose radius is about 0.4 of its atom's shortest bond. That holds only a third to three quarters of a 4d or 5d ion's spin.", "A label such as F2 counts that element's sites, in the structure's order."], "caution": "Some of these results are doubtful; see the notes after them.", "structure": {"cell": {"a": 5.092, "b": 13.908, "c": 5.58}, "sites": [["Ba", "4d", 0.2372, 0.0922, 0.25], ["Ru", "4d", 0.1803, 0.8244, 0.25], ["O", "4c", 0.9584, 0.25, 0], ["F", "4d", 0.1254, 0.413, 0.25], ["F", "4d", 0.4909, 0.2559, 0.25], ["F", "8e", 0.3161, 0.5804, 0.5079]], "relaxed_in": "r²SCAN", "starting_structure": "a guess, made by putting other elements into another crystal's structure, and relaxing or resizing it with learned potentials"}, "values": {"magnetic_order": "antiferromagnetic", "kind_of_order_is_decided_in_this_method": true, "net_moment_μB_per_formula_unit": 0.0, "site_moments_μB": {"Ru": [0.93, -0.93], "O": [0.29, -0.29, 0.0], "F2": [0.05, -0.05]}, "list_of_orders": [{"order": "the ground state's order (spins opposed in half of the Ru–Ru pairs at 3.50 Å, none at 5.07 Å and all at 7.20 Å)", "energy_meV_per_magnetic_atom": -4.0}, {"order": "spins opposed in half of the Ru–Ru pairs at 3.50 Å, none at 5.07 Å and half at 7.20 Å", "energy_meV_per_magnetic_atom": -3.9}, {"order": "spins opposed in half of the Ru–Ru pairs at 3.50 Å, none at 5.07 Å and none at 7.20 Å", "energy_meV_per_magnetic_atom": -3.9}, {"order": "spins opposed in half of the Ru–Ru pairs at 3.50 Å, all at 5.07 Å and all at 7.20 Å", "energy_meV_per_magnetic_atom": -3.7}, {"order": "parallel spins", "energy_meV_per_magnetic_atom": 0}, {"order": "spins opposed in all of the Ru–Ru pairs at 3.50 Å, all at 5.07 Å and none at 7.20 Å", "energy_meV_per_magnetic_atom": 46}]}, "ground_state": {"method": "r²SCAN", "program": "dft", "energy_above_hull_meV_per_atom": 7}, "notes_on_the_results": {"notes": ["By their coarse meshes of k-points, the list's energies can be several meV off.", "Spins are opposed in half of the Ru–Ru pairs at 3.47 Å.", "This is the lowest state found from 16 collinear starts. The list's distances and energies, per Ru, are from rougher runs with fewer k-points, on the structure relaxed from parallel spins. With the two compared states relaxed and with the full k-points, this state lies 14.3 meV per Ru below parallel spins. The list leaves out further states, from −3.6 up.", "In its magnetic order, a distortion strains the crystal by up to 0.5% and shifts atoms by up to 0.02 Å, which is averaged out in the structure that is given.", "Without a U, the gap in r²SCAN of a compound with moments on an open d shell can be several times too narrow.", "The ground state leaves out spin–orbit coupling, which is strong on Ru, and can change or remove the moments, and with them the order and any gap."]}}